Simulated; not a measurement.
{"formula": "Mn5NiRh4", "space_group": "P4/mmm", "property": "plasma frequency and Fermi velocity", "method": {"name": "r²SCAN", "program": "The DFT code and BoltzTraP2 26.3.1", "known_error": "In our tests on 28 metals, its plasma frequencies missed the measured ones by 13% in the median and were mostly too high, most of all in the magnets Fe and FeSn, at 1.7 and 2.6 times the measured."}, "notes": ["BoltzTraP2 interpolated the bands from 2480 irreducible k-points. The sums over the Fermi surface are at 300 K, without spin–orbit coupling. The plasma frequency is Drude's, unscreened. All electrons are taken to have one mean free path λ, which isn't calculated. Correlations that make electrons heavier are left out.", "These are the figures of the magnetic order that is given, and can change much with that order.", "The remaining notes are on the crystal's structure and ground state.", "r²SCAN can give a metal moments that are too large, or that the real one lacks, and can choose the wrong order.", "r²SCAN's large moments on Mn made several metals' volumes over 5% too large in our tests."], "structure": {"cell": {"a": 3.01, "c": 15.001}, "sites": [["Mn", "1a", 0, 0, 0], ["Mn", "2g", 0, 0, 0.2023], ["Mn", "2g", 0, 0, 0.4045], ["Ni", "1d", 0.5, 0.5, 0.5], ["Rh", "2h", 0.5, 0.5, 0.101], ["Rh", "2h", 0.5, 0.5, 0.3035]], "relaxed_in": "r²SCAN", "starting_structure": "a guess, made by putting other elements into another crystal's structure, and relaxing or resizing it with learned potentials"}, "values": {"plasma_frequency_eV": 4.5, "rms_fermi_velocity_1e5_m_per_s": 4.06, "resistivity_times_mean_free_path_1e-16_ohm_m2": 11.8, "lowest_plasma_frequency_eV": 4.22, "highest_plasma_frequency_eV": 4.63, "resistivity_times_mean_free_path_along_best_axis_1e-16_ohm_m2": 10.8, "resistivity_times_mean_free_path_along_worst_axis_1e-16_ohm_m2": 14.9, "spin_polarisation_of_current_percent": 39}, "ground_state": {"method": "r²SCAN", "program": "dft", "energy_above_hull_meV_per_atom": 8, "magnetic_order": "ferromagnetic"}, "notes_on_the_results": {"notes": ["The plasma frequency is 4.63 eV in the ab plane and 4.22 along c, with a root mean square of 4.50.", "The resistivity times λ is 10.8 × 10⁻¹⁶ Ω m² in the ab plane and 14.9 along c, with a harmonic mean of 11.8.", "The mean plasma frequency is 3.75 eV for the majority spin and 2.49 eV for the minority spin, which add in squares. In these sums the two spins have 0.53 and 0.10 states per eV and atom, with root-mean-square velocities of 3.70 and 5.55 × 10⁵ m/s. With one relaxation time, the current's spin polarisation is 39%, in favour of the majority spin."]}, "run_times": {"this_property": ["r²SCAN single point with band energies, 18 runs (10 atoms, 676 k-points, spin-polarised): from 14 s (bands at 317 k-points) to 1.7 min (bands at 320 k-points) on 16 vCPUs, summing to 8.7 min.", "BoltzTraP2, band interpolation and Boltzmann transport, 5 runs (10 atoms): from 12 s (23 bands, 70 irreducible k-points) to 84 s (24 bands, 2,480 irreducible k-points) on 4 vCPUs (AMD EPYC), summing to 2.4 min.", "Together these used 2.5 vCPU-hours."]}}